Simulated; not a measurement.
{"property": "how strain changes a point defect's energies", "host": "wurtzite AlN", "formula": "AlN", "defect": "an interstitial N paired with an interstitial N", "symbol": "N_i–N_i", "method": "Plane-wave PAW DFT, in a supercell of 300 sites with one k-point at Γ, Gaussian smearing of 0.01 eV and no symmetry, at 0 K and without vibrations, dispersion or spin–orbit coupling. Each charge starts from its own lowest site, structure and spin, which a search of many sites, rebonded shapes and random moves had found in r²SCAN and HSE06, without strain and with an older build. HSE06 relaxed the atoms to 0.005 eV/Å without strain, and to 0.01 at each strain of the series. DD-r²SCAN and r²SCAN each moved the atoms again, without strain. Each method has its own lattice and elastic constants, and its cutoff's middle is 510 eV in HSE06, 570 eV in DD-r²SCAN and 570 eV in r²SCAN. DD-r²SCAN is a dielectric-dependent global hybrid on r²SCAN, whose 23.6% of exact exchange is the inverse of r²SCAN's optical permittivity. G₀W₀ gives only the slope of the host's gap, on r²SCAN's orbitals and lattice and among 6×6×2 k-points, and warned that its gap or screening isn't converged. Each relaxed cell was searched for lower electronic states, with an open shell's net spin held. A strained one starts from the unstrained structure and magnetic order, so another form may come lower under strain. Dipoles come from the stress less the perfect supercell's, averaged over the defect's own symmetry. Charged formation energies have Kumagai and Oba's correction, with r²SCAN's static permittivity and its slope in the strain. Their dipoles take the band edge's own slope, in place of the program's estimated offset.", "known_error": "Against measurements, and as a share of their mean size, HSE06 missed the volumes of 12 dopants in Si, Ge, GaAs and diamond by 20% on average, the pressure shifts of 16 levels in Si, Ge, GaAs and InP by 19%, and the traceless dipoles of 6 defects in Si and diamond by 26%, with every clear sign right. Most of those levels' shifts are largely the band's own. No other host was checked, and so no oxide or nitride.", "definitions": "Strain and stress are positive in tension. The conventional cell's a lies along x and its b in the plane of x and y, and tensors are listed as xx, yy, zz, yz, xz and xy. The elastic dipole is minus the formation energy's slope in the strain, with the atoms' chemical potentials fixed. The relaxation volume is that energy's slope in the pressure, where 1 Å³ is 6.24 meV/GPa. It's the crystal's change of volume at a fixed number of sites. An atom's listed neighbours are only its nearest, and may leave out bonds that are over about a tenth longer. A charged defect's values depend on where its electrons go, and have the Fermi level tied to the valence band's top unless they name the conduction band. Where a strain splits either edge, dipoles and slopes take its mean, while the series takes the highest valence state and the lowest conduction one. Under biaxial strain the crystal is a film on the named plane with a free face, and under uniaxial stress a bar along the named direction with free sides, both by linear elasticity. Slopes are for the printed orientation under each equivalent plane or direction. The series takes at each sign the one that lowers the energy most, as if the defect could turn. Each charge is oriented and turned by itself, so the difference of two charges' printed slopes needn't be a level's. The values hold only for the printed form and its copies under the host's symmetry. Any form on an unlike site or along an unlike bond (basal instead of along c, or the reverse) wasn't strained, though it can lie close in energy and have slopes of the other sign.", "notes": ["By the search it can also take the charge -4, -2 and -1, at which it wasn't strained."], "host_crystal": {"space_group": "P6_3mc", "a_b_c_Å": {"HSE06": [3.105, 3.105, 4.968], "DD-r²SCAN": [3.094, 3.094, 4.951], "r²SCAN": [3.107, 3.107, 4.979]}, "volume_per_atom_Å3": {"HSE06": 10.37, "DD-r²SCAN": 10.26, "r²SCAN": 10.41}, "bulk_modulus_GPa": {"HSE06": 212, "DD-r²SCAN": 220, "r²SCAN": 210}, "elastic_constants_in_HSE06_GPa": {"C11": 406, "C12": 140, "C13": 110, "C33": 381, "C44": 123, "C66": 133}, "band_gap_eV": {"HSE06": 5.62, "DD-r²SCAN": 6.79, "r²SCAN": 4.91}, "gap_under_pressure_meV_per_GPa": {"HSE06": 43.7, "DD-r²SCAN": 43.8, "r²SCAN": 42.1, "G₀W₀": 47.5}, "dipole_to_add_per_unit_charge_for_the_conduction_band_in_HSE06_eV": [12.2, 12.2, 4.4, 0.0, 0.0, 0.0]}, "states": [{"charge": 2, "net_spin_μB": 0, "structure_in_HSE06": {"point_group_within_0.1_Å": "m", "in_words": "One N lies between the sites, with 2 N at 1.26 to 1.33 Å and 1 Al at 1.83 Å. One Al lies between the sites, with 4 N at 1.78 to 1.96 Å. One N has 1 N at 1.36 Å and 3 Al at 1.93 to 1.96 Å, and lies 0.53 Å from a site of N, which in the perfect crystal has 4 neighbours at a mean 1.89 Å. A site of Al, which in the perfect crystal has 4 neighbours at a mean 1.89 Å, is empty, with 1 N at 1.78 Å and 3 N at 2.14 to 2.16 Å from its middle. In all, the count of empty sites is 1, and that of guests and atoms off their own sites 4. The host's other largest moves are Al by 0.46 Å and N by 0.30 Å.", "nearest_atoms_Å": ["N -0.74 0.43 -0.48", "Al 0.82 -0.47 -0.81", "N 0.49 -0.28 1.11", "N -0.64 0.37 0.77", "N -1.75 1.01 -1.13", "N 0.16 -2.07 -1.26", "N 1.87 0.89 -1.26", "Al -1.88 1.08 2.00", "Al 0.14 -1.99 1.93", "Al 1.79 0.88 1.93"]}, "Bader_charges_and_volumes_in_HSE06": "N -0.40 e and 8.3 Å³; Al +2.47 e and 3.6 Å³; N -1.42 e and 12.4 Å³; the perfect host's Al +2.48 e and 3.7 Å³; the perfect host's N -2.48 e and 17.0 Å³", "elastic_dipole_eV": {"HSE06": [28.6, 20.1, 24.4, 1.0, -1.8, -7.4], "DD-r²SCAN": [29.6, 20.7, 24.8, 1.0, -1.8, -7.7], "r²SCAN": [29.3, 20.4, 24.9, 1.0, -1.7, -7.7]}, "relaxation_volume_Å3": {"HSE06": 18.4, "DD-r²SCAN": 18.2, "r²SCAN": 19.0}, "relaxation_volume_with_the_Fermi_level_at_the_conduction_band_Å3": {"HSE06": 32.4, "DD-r²SCAN": 32.2, "r²SCAN": 32.5}, "slopes_of_the_formation_energy": {"meV_per_%_of_biaxial_strain": {"(0 0 1)": {"HSE06": -347, "DD-r²SCAN": -363, "r²SCAN": -360}}, "meV_per_%_of_strain_under_uniaxial_stress": {"[1 0 0], [0 1 0]": {"HSE06": -178, "DD-r²SCAN": -187, "r²SCAN": -186}, "[1 1 0]": {"HSE06": -13, "DD-r²SCAN": -14, "r²SCAN": -14}}}}, {"charge": 1, "net_spin_μB": 1, "structure_in_HSE06": {"point_group_within_0.04_Å": "1", "in_words": "One Al has 4 N at 1.78 to 1.93 Å, and lies 0.80 Å from a site of Al, which in the perfect crystal has 4 neighbours at a mean 1.89 Å. One N lies between the sites, with 2 N at 1.34 to 1.39 Å and 1 Al at 1.78 Å. One N has 1 N at 1.39 Å and 3 Al at 1.88 to 1.93 Å, and lies 0.56 Å from a site of N, which in the perfect crystal has 4 neighbours at a mean 1.89 Å. In all, the count of empty sites is 0, and that of guests and atoms off their own sites 4. The host's other largest moves are Al by 0.45 Å, N by 0.35 Å and N by 0.34 Å. The largest moments, in μB, are 0.37 on N and 0.29 on N.", "nearest_atoms_Å": ["Al 0.01 -0.90 -0.96", "N -0.19 0.84 -0.64", "N 0.05 -0.65 0.95", "N 0.13 0.71 0.65", "N 0.07 2.02 -1.33", "N -1.67 -1.28 -1.48", "N 1.72 -1.20 -1.44", "Al 0.08 2.11 1.80", "Al 1.69 -1.16 1.72", "Al -1.58 -1.16 1.73"]}, "Bader_charges_and_volumes_in_HSE06": "Al +2.48 e and 3.6 Å³; N -0.64 e and 9.0 Å³; N -1.54 e and 12.4 Å³", "elastic_dipole_eV": {"HSE06": [16.2, 39.2, 18.5, 3.3, 1.2, 0.9], "DD-r²SCAN": [16.6, 40.7, 18.8, 3.4, 1.2, 1.0], "r²SCAN": [16.3, 39.5, 18.8, 3.4, 1.3, 1.1]}, "relaxation_volume_Å3": {"HSE06": 18.3, "DD-r²SCAN": 18.1, "r²SCAN": 18.7}, "relaxation_volume_with_the_Fermi_level_at_the_conduction_band_Å3": {"HSE06": 25.3, "DD-r²SCAN": 25.2, "r²SCAN": 25.5}, "slopes_of_the_formation_energy": {"meV_per_%_of_biaxial_strain": {"(0 0 1)": {"HSE06": -448, "DD-r²SCAN": -467, "r²SCAN": -455}}, "meV_per_%_of_strain_under_uniaxial_stress": {"[1 0 0]": {"HSE06": -11, "DD-r²SCAN": -11, "r²SCAN": -13}, "[1 1 0]": {"HSE06": -243, "DD-r²SCAN": -255, "r²SCAN": -249}, "[0 1 0]": {"HSE06": -223, "DD-r²SCAN": -232, "r²SCAN": -225}}}}, {"charge": 0, "net_spin_μB": 0, "structure_in_HSE06": {"point_group_within_0.1_Å": "1", "in_words": "One N lies between the sites, with 1 N at 1.24 Å and 2 Al at 1.90 to 1.91 Å. One N has 1 N at 1.38 Å and 2 Al at 1.83 to 1.92 Å, and lies 0.56 Å from a site of N, which in the perfect crystal has 4 neighbours at a mean 1.89 Å. One N lies between the sites, with 2 N at 1.24 to 1.38 Å and 1 Al at 1.82 Å. The host's other largest moves are Al by 0.54 Å, N by 0.32 Å and Al by 0.32 Å.", "nearest_atoms_Å": ["N -0.62 0.58 -0.66", "N 0.55 -0.93 0.32", "N 0.07 0.35 0.35", "Al 0.44 1.90 1.22", "Al 2.16 -1.40 1.05", "Al 0.44 -0.56 -1.74", "Al -1.07 2.28 -1.39", "Al -1.15 -1.47 1.03", "N -1.16 2.57 0.56"]}, "Bader_charges_and_volumes_in_HSE06": "N -0.84 e and 8.3 Å³; N -1.49 e and 12.6 Å³; N -0.55 e and 8.6 Å³", "elastic_dipole_eV": {"HSE06": [15.8, 31.2, 24.0, 6.9, -0.4, 0.0], "DD-r²SCAN": [16.4, 32.3, 24.5, 7.3, -0.4, -0.1], "r²SCAN": [15.9, 31.4, 23.9, 7.1, -0.3, -0.3]}, "relaxation_volume_Å3": {"HSE06": 17.9, "DD-r²SCAN": 17.7, "r²SCAN": 18.2}, "slopes_of_the_formation_energy": {"meV_per_%_of_biaxial_strain": {"(0 0 1)": {"HSE06": -331, "DD-r²SCAN": -348, "r²SCAN": -342}}, "meV_per_%_of_strain_under_uniaxial_stress": {"[1 0 0]": {"HSE06": -18, "DD-r²SCAN": -21, "r²SCAN": -22}, "[1 1 0], [0 1 0]": {"HSE06": -167, "DD-r²SCAN": -175, "r²SCAN": -172}}}}], "levels": [{"transition": "(+2/+1)", "above_the_valence_band_eV": {"HSE06": 2.1, "DD-r²SCAN": 2.47, "r²SCAN": 1.58}, "growth_of_its_distance_from_the_valence_band_meV_per_GPa": {"HSE06": -1, "DD-r²SCAN": 0, "r²SCAN": -2}, "growth_of_its_distance_from_the_conduction_band_meV_per_GPa": {"HSE06": 44, "DD-r²SCAN": 44, "r²SCAN": 44}}, {"transition": "(+1/0)", "above_the_valence_band_eV": {"HSE06": 2.67, "DD-r²SCAN": 3.18, "r²SCAN": 1.9}, "growth_of_its_distance_from_the_valence_band_meV_per_GPa": {"HSE06": -3, "DD-r²SCAN": -3, "r²SCAN": -4}, "growth_of_its_distance_from_the_conduction_band_meV_per_GPa": {"HSE06": 46, "DD-r²SCAN": 46, "r²SCAN": 46}}], "agreement_of_the_methods": "Each of the defect's volumes and slopes has 3 methods. Of the 17 that aren't close to zero, they agree on every sign, and their range is a median 4% of the largest size. They agree on the order of the charges' volumes.", "series_in_HSE06": {"hydrostatic_pressure": {"volume_change_%": [-1.5, 0.0, 1.5], "pressure_GPa": [3.27, 0.0, -3.08], "band_gap_eV": [5.761, 5.623, 5.485], "charge_+2": {"change_in_formation_energy_meV": [371, 0, -358], "the_same_at_the_conduction_band_meV": [647, 0, -634], "mean_distance_from_N_to_its_2_nearest_N_Å": [1.293, 1.295, 1.297], "mean_distance_from_N_to_its_1_nearest_N_Å": [1.354, 1.357, 1.36]}, "charge_+1": {"change_in_formation_energy_meV": [370, 0, -357], "the_same_at_the_conduction_band_meV": [508, 0, -495], "mean_distance_from_N_to_its_2_nearest_N_Å": [1.363, 1.365, 1.367], "mean_distance_from_N_to_its_1_nearest_N_Å": [1.389, 1.393, 1.397]}, "charge_0": {"change_in_formation_energy_meV": [360, 0, -350], "mean_distance_from_N_to_its_1_nearest_N_Å": [1.306, 1.307, 1.308], "mean_distance_from_N_to_its_2_nearest_N_Å": [1.306, 1.307, 1.308]}, "(+2/+1)_above_the_valence_band_eV": [2.099, 2.1, 2.102], "(+1/0)_above_the_valence_band_eV": [2.661, 2.671, 2.678]}, "biaxial_strain_on_(0 0 1)": {"strain_%": [-2.0, -1.0, 0.0, 1.0, 2.0], "stress_GPa": [-10.51, -5.05, 0.0, 4.65, 8.92], "volume_change_per_unit_strain": 1.42, "band_gap_eV": [6.014, 5.84, 5.623, 5.405, 5.189], "rise_of_the_valence_top_beyond_its_mean_slope_meV": [28, -2, 0, -4, -15], "charge_+2": {"change_in_formation_energy_meV": [768, 346, 0, -347, -696], "the_same_at_the_conduction_band_meV": [1551, 781, 0, -782, -1563], "mean_distance_from_N_to_its_2_nearest_N_Å": [1.293, 1.294, 1.295, 1.296, 1.297], "mean_distance_from_N_to_its_1_nearest_N_Å": [1.349, 1.354, 1.357, 1.361, 1.364]}, "charge_+1": {"change_in_formation_energy_meV": [943, 451, 0, -445, -884], "the_same_at_the_conduction_band_meV": [1335, 668, 0, -663, -1317], "mean_distance_from_N_to_its_2_nearest_N_Å": [1.367, 1.365, 1.365, 1.365, 1.364], "mean_distance_from_N_to_its_1_nearest_N_Å": [1.381, 1.387, 1.393, 1.398, 1.403]}, "charge_0": {"change_in_formation_energy_meV": [675, 334, 0, -328, -649], "mean_distance_from_N_to_its_1_nearest_N_Å": [1.297, 1.302, 1.307, 1.312, 1.317], "mean_distance_from_N_to_its_2_nearest_N_Å": [1.297, 1.302, 1.307, 1.312, 1.317]}, "(+2/+1)_above_the_valence_band_eV": [2.276, 2.205, 2.1, 2.002, 1.913], "(+1/0)_above_the_valence_band_eV": [2.403, 2.555, 2.671, 2.788, 2.905]}, "uniaxial_stress_along_[1 0 0]_unless_another_is_named": {"strain_%": [-1.0, 0.0, 1.0], "stress_GPa": [-3.53, 0.0, 3.35], "volume_change_per_unit_strain": 0.51, "band_gap_eV": [5.698, 5.623, 5.544], "charge_+2": {"direction": ["[1 1 0]", null, "[1 0 0]"], "change_in_formation_energy_meV": [9, 0, -178], "the_same_at_the_conduction_band_meV": [160, 0, -336], "mean_distance_from_N_to_its_2_nearest_N_Å": [1.295, 1.295, 1.295], "mean_distance_from_N_to_its_1_nearest_N_Å": [1.357, 1.357, 1.359]}, "charge_+1": {"direction": ["[1 0 0]", null, "[1 1 0]"], "change_in_formation_energy_meV": [7, 0, -240], "the_same_at_the_conduction_band_meV": [82, 0, -319], "mean_distance_from_N_to_its_2_nearest_N_Å": [1.364, 1.365, 1.365], "mean_distance_from_N_to_its_1_nearest_N_Å": [1.391, 1.393, 1.395]}, "charge_0": {"direction": ["[1 0 0]", null, "[1 1 0]"], "change_in_formation_energy_meV": [16, 0, -168], "mean_distance_from_N_to_its_1_nearest_N_Å": [1.306, 1.307, 1.308], "mean_distance_from_N_to_its_2_nearest_N_Å": [1.306, 1.307, 1.307]}, "(+2/+1)_above_the_valence_band_eV": [2.098, 2.1, 2.038], "(+1/0)_above_the_valence_band_eV": [2.68, 2.671, 2.744]}}, "run_times": ["HSE06 relaxation and search for lower states of the perfect supercell, in the DFT code (300 atoms): 30 s on one H100.", "HSE06 relaxation and search for lower states, in the DFT code, 2 runs (302 atoms): 29 to 30 s each on one H200.", "HSE06 relaxations and searches for lower states under strain of the perfect supercell, in the DFT code, 4 runs (300 atoms): 50 to 97 s each on one H200.", "HSE06 relaxations and searches for lower states under strain, in the DFT code, 2 runs (302 atoms): 171 to 196 s each on one H100.", "HSE06 relaxation and search for lower states, in the DFT code (302 atoms): 31 s on one H100.", "HSE06 relaxations and searches for lower states under strain, in the DFT code (302 atoms): 190 s on one H200.", "DD-r²SCAN relaxation and search for lower states of the perfect supercell, in the DFT code (300 atoms): 43 s on one H200.", "DD-r²SCAN relaxation and search for lower states, in the DFT code, 3 runs (302 atoms): 39 to 64 s each on one H200.", "r²SCAN relaxation and search for lower states of the perfect supercell, in the DFT code (300 atoms): 66 s on 16 vCPUs (AMD EPYC).", "r²SCAN relaxation and search for lower states, in the DFT code, 3 runs (302 atoms): 79 to 131 s each on 16 vCPUs (AMD EPYC)."]}